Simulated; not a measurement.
{"title": "Diffusion of Cl through Ta₂AlC, as an interstitial", "series": ["Cl in conducting carbides, between the sites", "Light impurities in Ta₂AlC, between the sites"], "method": "Plane-wave PAW DFT in VASP 6.6.1, in a neutral periodic cell of the ideal crystal, of fixed size, with no spin–orbit coupling. The supercells have no spin, though PBEsol tested the guest's main structures for a moment. The learned potentials PET-OMat-S 1.0 and PET-MAD-S 1.6 proposed structures and shaped the optimiser's steps, and give none of the values. r²SCAN relaxed them with quicker settings: a coarse 2×2×2 k-mesh, a smearing of 0.2 eV, a cutoff of 400 eV, and softer PAW datasets, some with fewer semicore shells. Those also gave the guest's force constants, by central differences with the host held still. Its final energies are single points at 500 eV, with the recommended or harder datasets, on a 5×5×4 mesh in the coarse mesh's density (Harris's energy), extrapolated from a smearing of 0.1 eV to none. For those each structure was given any symmetry that it had within 0.1 Å, and stretched to those datasets' lattice, which was relaxed at 800 eV. r²SCAN+rVV10, PBEsol and RPBE gave single points at those structures on the coarse mesh, stretched to each one's own lattice (for r²SCAN+rVV10 only to first order, by the pressure), and take r²SCAN's correction for the mesh and its force constants. Each relaxed its own gases and elements.", "search": "Between them the potentials found 46 forms and tried 97 paths. r²SCAN's runs on those that could matter numbered 24 for single points, 1 for relaxations and 4 for searches for saddles. Each new saddle that converged was followed down to its ends. Twenty random cases were searched again, harder and from another seed but with the same potentials. They gave no path that was over 0.02 eV (1%) lower. The guest may push out a host atom that stays near, but the crystal has no other defect. In a real film, grain boundaries are often much faster than the lattice.", "definitions": "A migration barrier is the highest saddle of the lowest path found on which the guest can travel without end in those directions, over its lowest form. Directions are on the conventional cell's three axes. The diffusivity is a lone interstitial's, from harmonic transition-state theory for each hop found, summed over the crystal's network of them. It counts only the guest's own vibrations, and leaves out the host's, tunnelling, recrossing, expansion, melting and changes of phase. The theory fails where a barrier is under a few kT, and an error of 0.1 eV is 0.75 decades at 400 °C. The activation energy and D₀ are those of the tangent to ln D against 1/kT. The permeability is the interstitials' steady flux times a film's thickness, with 1 bar of each named gas on one side and no guest on the other. It assumes a dilute solution, surfaces in equilibrium with the gases, and that no compound of the guest forms, so under a reactive gas it's only a coefficient, to be scaled down to the guest's real activity. A relaxation volume is the defect's swelling of the crystal at a fixed shape: the rise in the cell's pressure times its volume, over the bulk modulus for an even scaling of the perfect crystal. A free crystal's can differ much where the crystal is anisotropic or its atoms shift under pressure, and a small one even in sign. The strain energy is roughly what the even swelling would release, and hasn't been taken off.", "known_errors": "We found no sound measurement for this sort of guest and host, so these values are unchecked. In tests, a still finer mesh moved barriers by up to 0.04 eV (3%) in eight cases, harder datasets at 600 eV by up to 0.01 eV (1%) in six, and a self-consistent density by as much in five. The fine mesh's own correction can be 0.2 eV (about 10%), so the path that the coarse one chose may not be quite the lowest. The cell's size wasn't tested. Relaxation volumes come from the coarse mesh, and were up to 12% off for five interstitials, and probably about 20% for copper's vacancy, though one doubtful test gave 50%. A hop that seemed to lie well under the highest had only one single point, which can miss its top.", "host": {"name": "Ta₂AlC", "structure": "layered MAX phase", "space_group": "P6_3/mmc (194)", "r²SCAN lattice constants, Å": [3.078, 3.078, 13.936], "r²SCAN bulk modulus, under a uniform stretch with no relaxation, GPa": 236, "supercell": "128 sites, about 12 Å or more from their images", "formation energy, eV per atom": {"r²SCAN": -0.61, "r²SCAN+rVV10": -0.61, "PBEsol": -0.58, "RPBE": -0.56}, "r²SCAN mean Bader charges, e": {"Ta": 0.97, "Al": -0.05, "C": -1.9}}, "traps": "In r²SCAN, the Al vacancy binds this guest by 2.34 eV. In r²SCAN, the Ta vacancy binds this guest by 1.65 eV. Such traps lower the effective diffusivity, but not the steady permeation by interstitials.", "values": {"migration barrier within the (0 0 1) plane, eV": {"static": {"r²SCAN": 2.43, "r²SCAN+rVV10": 2.43, "PBEsol": 2.17, "RPBE": 2.18}, "with zero-point energies": {"r²SCAN": 2.41, "r²SCAN+rVV10": 2.41, "PBEsol": 2.15, "RPBE": 2.16}}, "migration barrier in all three dimensions, eV": {"static": {"r²SCAN": 6.48, "r²SCAN+rVV10": 6.56, "PBEsol": 6.08, "RPBE": 5.89}, "with zero-point energies": {"r²SCAN": 6.49, "r²SCAN+rVV10": 6.56, "PBEsol": 6.09, "RPBE": 5.89}}, "agreement": "r²SCAN, r²SCAN+rVV10, PBEsol and RPBE put the lowest static barrier from 2.17 to 2.43 eV, a spread of 11% of r²SCAN's value.", "diffusivity in the fastest direction": {"direction, in r²SCAN at 400 °C": "within the (0 0 1) plane", "log₁₀ D, with D in m²/s": {"100 °C": {"r²SCAN": -38.7, "r²SCAN+rVV10": -38.7, "PBEsol": -35.1, "RPBE": -35.2}, "400 °C": {"r²SCAN": -24.1, "r²SCAN+rVV10": -24.0, "PBEsol": -22.1, "RPBE": -22.1}, "800 °C": {"r²SCAN": -17.3, "r²SCAN+rVV10": -17.3, "PBEsol": -16.0, "RPBE": -16.1}}, "activation energy at 400 °C, eV": {"r²SCAN": 2.43, "r²SCAN+rVV10": 2.43, "PBEsol": 2.17, "RPBE": 2.17}, "log₁₀ D₀ at 400 °C, with D₀ in m²/s": {"r²SCAN": -5.9, "r²SCAN+rVV10": -5.9, "PBEsol": -5.9, "RPBE": -5.9}}, "diffusivity in the slowest direction": {"direction, in r²SCAN at 400 °C": "along [0 0 1]", "log₁₀ D, with D in m²/s": {"100 °C": {"r²SCAN": -93.1, "r²SCAN+rVV10": -94.2, "PBEsol": -87.9, "RPBE": -85.1}, "400 °C": {"r²SCAN": -54.1, "r²SCAN+rVV10": -54.7, "PBEsol": -51.3, "RPBE": -49.7}, "800 °C": {"r²SCAN": -36.1, "r²SCAN+rVV10": -36.5, "PBEsol": -34.4, "RPBE": -33.3}}, "activation energy at 400 °C, eV": {"r²SCAN": 6.47, "r²SCAN+rVV10": 6.55, "PBEsol": 6.07, "RPBE": 5.88}, "log₁₀ D₀ at 400 °C, with D₀ in m²/s": {"r²SCAN": -5.7, "r²SCAN+rVV10": -5.7, "PBEsol": -5.9, "RPBE": -5.7}}, "log₁₀ of the permeability in the fastest direction, in atoms m⁻¹ s⁻¹": {"under Cl₂": {"100 °C": {"r²SCAN": -44.5, "r²SCAN+rVV10": -42.1, "PBEsol": -38.1, "RPBE": -46.4}, "400 °C": {"r²SCAN": -16.8, "r²SCAN+rVV10": -15.4, "PBEsol": -13.2, "RPBE": -17.8}, "800 °C": {"r²SCAN": -3.9, "r²SCAN+rVV10": -3.0, "PBEsol": -1.7, "RPBE": -4.5}}, "under HCl and H₂": {"100 °C": {"r²SCAN": -57.8, "r²SCAN+rVV10": -55.3, "PBEsol": -50.9, "RPBE": -58.8}, "400 °C": {"r²SCAN": -24.4, "r²SCAN+rVV10": -23.0, "PBEsol": -20.5, "RPBE": -24.9}, "800 °C": {"r²SCAN": -8.8, "r²SCAN+rVV10": -7.9, "PBEsol": -6.4, "RPBE": -9.1}}}}, "the lowest form, in r²SCAN": {"form": "The guest lies 1.78 Å from the nearest site, which is one of Al.", "guest's nearest atoms' distances, Å": {"Ta": [2.35, 2.35], "Al": [2.36, 2.36, 2.36]}, "guest's Bader charge, e": -1.24, "guest's Bader volume, Å³": 18.0, "quanta of the guest's vibrations, meV": [28, 28, 56], "relaxation volume, Å³": 13.3, "strain energy of the fixed cell, eV": 0.07, "atoms around the guest (x y z from it, Å)": "Ta 0.00 0.00 -2.35; Ta 0.00 0.00 2.35; Al 0.00 2.36 0.00; Al -2.04 -1.18 0.00; Al 2.04 -1.18 0.00; Al -3.05 1.76 0.00; Al 3.05 1.76 0.00; Al 0.00 -3.53 0.00"}, "the highest saddle for travel within the (0 0 1) plane, in r²SCAN": {"on a hop in which": "the guest moves 1.92 Å", "form": "The guest lies 1.77 Å from the nearest site, which is one of Al. Site with no atom of its own within 0.7 Å: Al (1.8 Å from the guest). An atom of Al (2.3 Å from the guest) lies off the sites, or shares one.", "guest's nearest atoms' distances, Å": {"Al": [2.34, 2.35, 2.46], "Ta": [2.36, 2.42, 2.47], "C": [2.84]}, "guest's Bader charge, e": -1.29, "guest's Bader volume, Å³": 16.7, "quanta of the guest's vibrations across the path, meV": [36, 40], "relaxation volume, Å³": 14.3, "strain energy of the fixed cell, eV": 0.08, "atoms around the guest (x y z from it, Å)": "Al 1.73 1.39 0.75; Al -0.62 -2.14 0.74; Ta 1.52 -0.79 -1.62; Ta -1.68 -0.77 -1.57; Al -1.91 1.36 0.75; Ta -0.09 1.93 -1.54; C -0.10 0.15 -2.84; Ta 1.45 -0.75 2.91; Al 2.98 -1.61 0.68; Ta -1.69 -0.74 2.93"}, "the highest saddle for travel in all three dimensions, in r²SCAN": {"on a hop in which": "the guest moves 2.45 Å", "form": "The guest lies 1.18 Å from the nearest site, which is one of C. Site with no atom of its own within 0.7 Å: C (1.2 Å from the guest). An atom of C (3.3 Å from the guest) lies off the sites, or shares one.", "guest's nearest atoms' distances, Å": {"Ta": [2.21, 2.21, 2.21]}, "guest's Bader charge, e": -1.06, "guest's Bader volume, Å³": 15.7, "quanta of the guest's vibrations across the path, meV": [60, 60], "relaxation volume, Å³": 22.6, "strain energy of the fixed cell, eV": 0.2, "atoms around the guest (x y z from it, Å)": "Ta 1.91 1.10 -0.19; Ta 0.00 -2.21 -0.19; Ta -1.91 1.10 -0.19; Al 1.65 -0.95 -2.31; Al 0.00 1.91 -2.31; Al -1.65 -0.95 -2.31; Ta 1.61 -0.93 2.45; Ta 0.00 1.86 2.45; Ta -1.61 -0.93 2.45; C 0.00 0.00 3.35; C 1.57 -2.71 1.19; C 3.13 -0.01 1.19; C 1.56 2.72 1.19; C -1.57 -2.71 1.19; C -1.56 2.72 1.19; C -3.13 -0.01 1.19"}, "path": {"about": "These hops can be repeated without end, with any steps between forms that differ by under 0.35 Å, which are taken to have no barrier and aren't listed. Energies here are r²SCAN's with the quicker settings, which can be 0.1 eV or more off, over form A, which is the lowest. A form with no energy wasn't fully relaxed in DFT, and its shape may be a learned potential's.", "forms": {"A": {"energy, eV": 0.0, "form": "The guest lies 1.78 Å from the nearest site, which is one of Al.", "guest's nearest atoms' distances, Å": {"Ta": [2.35, 2.35], "Al": [2.36, 2.36, 2.36]}}, "B": {"energy, eV": null, "form": "The guest lies 1.9 Å from the nearest site, which is one of Al.", "guest's nearest atoms' distances, Å": {"Al": [2.35, 2.36, 2.37], "Ta": [2.38, 2.39, 2.39], "C": [2.8]}}}, "hops": [{"from": "A", "to": "B", "in which": "the guest moves 1.92 Å", "top, eV": 2.42}, {"from": "B", "to": "A", "in which": "the guest moves 1.92 Å", "top, eV": 2.42}]}, "run_times": ["a perfect crystal, relaxed in r²SCAN in VASP, 5 runs (1 to 8 atoms): 50 to 784 s each on 32 vCPUs (AMD EPYC, Intel Xeon).", "a perfect crystal, relaxed in PBEsol in VASP, 4 runs (1 to 8 atoms): 27 to 332 s each on 32 vCPUs (AMD EPYC, Intel Xeon).", "a perfect crystal, relaxed in RPBE in VASP, 4 runs (1 to 8 atoms): 27 to 496 s each on 32 vCPUs (AMD EPYC, Intel Xeon).", "a perfect crystal, relaxed in r²SCAN+rVV10 in VASP, 4 runs (1 to 8 atoms): 52 to 766 s each on 32 vCPUs (AMD EPYC, Intel Xeon).", "a reference gas, relaxed in r²SCAN in VASP, with its vibrations, 3 runs (2 atoms): 197 to 272 s each on 16 vCPUs (AMD EPYC).", "a reference gas, relaxed in PBEsol in VASP, with its vibrations, 3 runs (2 atoms): 118 to 195 s each on 16 vCPUs (AMD EPYC).", "a reference gas, relaxed in RPBE in VASP, with its vibrations, 3 runs (2 atoms): 90 to 118 s each on 16 vCPUs (AMD EPYC).", "a reference gas, relaxed in r²SCAN+rVV10 in VASP, with its vibrations, 3 runs (2 atoms): 550 to 918 s each on 16 vCPUs (AMD EPYC).", "single points in r²SCAN and r²SCAN+rVV10 in VASP, with Bader charges by critic2, and r²SCAN's levels on the fine mesh, 6 runs (128 to 129 atoms): 3,779 to 7,935 s each on 32 vCPUs (AMD EPYC).", "a PBEsol single point in VASP, on the coarse mesh, 6 runs (128 to 129 atoms): 544 to 886 s each on 16 vCPUs (AMD EPYC, Intel Xeon).", "a RPBE single point in VASP, on the coarse mesh, 6 runs (128 to 129 atoms): 798 to 1,668 s each on 16 vCPUs (AMD EPYC, Intel Xeon).", "a search for forms and paths with the learned potential PET-OMat-S 1.0, which only proposes structures (129 atoms): 1,524 s on 8 vCPUs (AMD EPYC).", "a search for forms and paths with the learned potential PET-MAD-S 1.6, which only proposes structures (129 atoms): 1,652 s on 8 vCPUs (AMD EPYC).", "the choice of the next runs, with any further paths from the learned potential PET-OMat-S 1.0, 5 runs: 2 to 77 s each on 4 vCPUs (AMD EPYC, Intel Xeon).", "a r²SCAN single point in VASP, to screen a proposed structure, 24 runs (129 atoms): 580 to 2,397 s each on 16 vCPUs (AMD EPYC, Intel Xeon).", "a r²SCAN relaxation in VASP, with the guest's force constants (129 atoms): 2,476 s on 32 vCPUs (Intel Xeon).", "a r²SCAN search for a saddle in VASP, with the guest's force constants and a descent to its ends, 4 runs (129 atoms): 3,370 to 8,846 s each on 32 vCPUs (AMD EPYC).", "PBEsol single points in VASP, with and without spin, 2 runs (129 atoms): 1,656 to 2,276 s each on 16 vCPUs (AMD EPYC, Intel Xeon)."]}